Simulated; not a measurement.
{"series": "Local modes of B_Ga–Sc_Ga in wurtzite GaN, by charge", "what_changes": "the charge", "about": "These values are gathered from the members' own records, and the series may have further members that aren't given here. A pair of members is compared in the methods that have both. The methods disagree on it if two put it in opposite orders, each by more than any stated margin, and it's otherwise too close to tell if one is within that margin. Signs are counted likewise. A percentage is null where the mean size is within the margin. Agreement between methods doesn't show that they're right.", "quantities": [{"quantity": "the harmonic wavenumber of the highest local vibrational mode of the defect's light atoms and their neighbours, in cm⁻¹", "methods_and_checks": ["Plane-wave PAW DFT in VASP, by finite displacements, in cells of 64 to 224 sites. Each method relaxes the defect itself, on one fixed lattice. A mode counts as local only outside the host's phonon bands, so a defect with none may still vibrate faster than one whose mode lies in a gap between them. Another method's value is for the mode that is highest in r²SCAN, though it may not be that method's own highest. It's r²SCAN's value times their ratio, which may be from a smaller cell or fewer k-points. A small v is a vacancy. For modes of heavier atoms, r²SCAN passed a check against 45 measured lines in semiconductors, with none in an oxide. It found no mode for one. Its harmonic values of the rest were 2.0% off on average and 9% at worst, and its changes between defects in one host were 8% off, with the right sign in 269 of the 270 that were over 3%. HSE06 was about 2% off, and PBEsol and RPBE 3 to 4% too low."], "members": [{"member": "0", "note": "In r²SCAN it lies 6% above the host's phonon bands. The light atom with the largest share is B (50%), which is nearest to N at 1.61 Å and N at 1.64 Å.", "r²SCAN": 789.0, "HSE06": 806.0, "PBEsol": 781.0, "RPBE": 791.0}, {"member": "+1", "note": "In r²SCAN it lies 35% above the host's phonon bands. The light atom with the largest share is B (66%), which is nearest to N at 1.49 Å and N at 1.53 Å.", "r²SCAN": 1005.0, "HSE06": 1023.0, "PBEsol": 994.0, "RPBE": 1011.0}], "agreement": {"margin": 10.0, "all methods": {"on_each_member's_sign": {"agree": 2, "disagree": 0}, "on_each_pair's_order": {"agree": 1, "disagree": 0}}, "HSE06 against r²SCAN": {"on_each_member's_sign": {"agree": 2, "disagree": 0}, "on_each_pair's_order": {"agree": 1, "disagree": 0}, "mean_difference": 17.5, "mean_absolute_difference_as_percent_of_the_mean_size": 2.0, "mean_absolute_difference_in_changes_between_members_as_percent_of_their_mean_size": 0.5}, "PBEsol against r²SCAN": {"on_each_member's_sign": {"agree": 2, "disagree": 0}, "on_each_pair's_order": {"agree": 1, "disagree": 0}, "mean_difference": -9.5, "mean_absolute_difference_as_percent_of_the_mean_size": 1.1, "mean_absolute_difference_in_changes_between_members_as_percent_of_their_mean_size": 1.4}, "RPBE against r²SCAN": {"on_each_member's_sign": {"agree": 2, "disagree": 0}, "on_each_pair's_order": {"agree": 1, "disagree": 0}, "mean_difference": 4.0, "mean_absolute_difference_as_percent_of_the_mean_size": 0.4, "mean_absolute_difference_in_changes_between_members_as_percent_of_their_mean_size": 1.9}}}]}